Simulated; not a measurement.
{"formula": "CsCr3S3", "space_group": "P6_3/m", "property": "magnetic ground state among collinear orders", "method": {"name": "r²SCAN", "program": "dft", "known_error": "On insulators without a U in our tests, it told rightly whether a magnet has a net moment or is an antiferromagnet in 124 of 135, missed measured ordered moments by 0.4 μB on average, and gave an order to 9 of 22 that really have none. Its competing phases and elements may have used any of our builds. Put on one zero, their energies agreed within 0.13 meV per atom in nine of ten, but about one magnetic run in fifty ended in another state."}, "notes": ["The moments are spins alone, and a site's is that within a sphere whose radius is about 0.4 of its atom's shortest bond."], "caution": "Some of these results are doubtful; see the notes after them.", "structure": {"cell": {"a": 9.324, "c": 4.392}, "sites": [["Cs", "2c", "1/3", "2/3", 0.25], ["Cr", "6h", 0.0285, 0.1976, 0.25], ["S", "6h", 0.3164, 0.2692, 0.25]], "relaxed_in": "r²SCAN", "starting_structure": "a guess, made by putting other elements into another crystal's structure, and relaxing or resizing it with learned potentials"}, "values": {"magnetic_order": "antiferromagnetic", "kind_of_order_is_decided_in_this_method": true, "net_moment_μB_per_formula_unit": 0.0, "site_moments_μB": {"Cr": [3.07, -3.07]}, "list_of_orders": [{"order": "the ground state's order (spins opposed in all of the Cr–Cr pairs at 2.78 Å and all at 6.41 Å)", "energy_meV_per_magnetic_atom": -374}, {"order": "spins opposed in all of the Cr–Cr pairs at 2.78 Å and 1/3 at 6.41 Å", "energy_meV_per_magnetic_atom": -373}, {"order": "spins opposed in 2/3 of the Cr–Cr pairs at 2.78 Å and none at 6.41 Å", "energy_meV_per_magnetic_atom": -334}, {"order": "spins opposed in half of the Cr–Cr pairs at 2.78 Å and half at 6.41 Å", "energy_meV_per_magnetic_atom": -136}, {"order": "parallel spins", "energy_meV_per_magnetic_atom": 0}]}, "ground_state": {"method": "r²SCAN", "program": "dft", "energy_above_hull_meV_per_atom": 0}, "notes_on_the_results": {"notes": ["By their coarse meshes of k-points, the list's energies can be several meV off.", "Spins are opposed in all of the Cr–Cr pairs at 2.79 Å and in none at 2.99 Å. The spins form alternating (001) layers, 2.2 Å apart.", "This is the lowest state found from 33 collinear starts. The list's distances and energies, per Cr, are from rougher runs with fewer k-points, on one structure close to the final one. With the two compared states relaxed and with the full k-points, this state lies 330 meV per Cr below parallel spins. The list leaves out further states, from −134 up. In the list, the states at −334 and 0 are metals.", "Parallel spins gain 48 meV per Cr over the state without moments, to which they first led, when they are relaxed from the opposed order's symmetrised structure and larger moments. That shifts atoms by up to 0.37 Å, and the gain includes any tilts or other moves that come with it. The comparison of the orders is with that state.", "Without a U, the gap in r²SCAN of a compound with moments on an open d shell can be several times too narrow."]}}